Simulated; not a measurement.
{"formula": "SrAu2O2", "space_group": "I4_1/amd", "property": "lattice thermal conductivity", "of": {"temperature_K": 300}, "method": {"name": "harmonic phonons by finite displacements in r²SCAN", "program": "Our DFT code for the forces and phonopy 4.13 for the interpolation, with our own scripts for the force constants and sums", "known_error": "In our tests of r²SCAN, 11 of 136 crystals with a measured structure had an imaginary mode, and in 7 crystals whose lowest mode was at 20i to 73i cm⁻¹, VASP's lay within 9 cm⁻¹ of it."}, "notes": ["Wavevectors q are in the reciprocal axes of the conventional cell.", "The values leave out spin–orbit coupling.", "The remaining notes are on the crystal's structure and ground state.", "In our tests on compounds of Rh, Ir, Pd, Pt or Au with oxygen or a halogen, the gap in r²SCAN was typically 30 to 50% narrower than HSE06's, which may itself be too wide.", "With spin–orbit coupling a gap in r²SCAN is usually too narrow, so it needn't be nearer the real one than the gap without."], "caution": "Some of these results are doubtful; see the notes after them.", "values": {"conductivity_W_per_m_K": null}, "structure": {"origin_choice": 2, "cell": {"a": 5.83, "c": 10.311}, "sites": [["Sr", "4a", 0, 0.75, 0.125], ["Au", "8d", 0, 0, 0.5], ["O", "8e", 0, 0.25, 0.1114]], "relaxed_in": "r²SCAN", "starting_structure": "a guess, made by putting other elements into a known structure and scaling its cell"}, "ground_state": {"method": "r²SCAN", "program": "our DFT code", "energy_above_hull_meV_per_atom": 158, "magnetic_order": "none"}, "notes_on_the_results": {"notes": ["No conductivity was calculated, since the Boltzmann equation needs every phonon to be real.", "There are imaginary modes at 4 of the 4 wavevectors that were calculated. The lowest calculated mode is 130i cm⁻¹ at the zone-boundary point q = (0, 0, 1). It has 90% of its kinetic energy on O, and moves the atoms mostly perpendicular to c. O moves furthest. So the crystal would distort at 0 K, unless zero-point motion prevents it. Heat can make such a structure stable, which harmonic phonons can't show."]}, "run_times": {"this_property": ["Our DFT code, r²SCAN single point, 9 runs (10 atoms, 128 k-points): 14 to 40 s each on 4 vCPUs, summing to 5.0 min.", "Our DFT code, r²SCAN single point, 18 runs (20 atoms, 64 k-points): 12 to 24 s each on 16 vCPUs, summing to 5.3 min.", "Our DFT code, r²SCAN DFPT permittivity and Born charges with their ground state (10 atoms, 5×5×5 k-mesh, further k-points of its own for the field's response): 26 s on 16 vCPUs (AMD EPYC).", "phonopy, phonon spectrum and thermal properties from given force constants (10 atoms): 3 s on 4 vCPUs (AMD EPYC).", "phonopy, phonon density of states from given force constants (10 atoms): 2 s on 4 vCPUs (AMD EPYC).", "Together these used 1.9 vCPU-hours."]}}